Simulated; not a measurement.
{"material": "R-3m PtCoO₂(0001) on P2₁/c Ba₂Bi₂O₅(100)", "family": "metals on semiconductors and insulators", "design": {"substrate": "Ba2Bi2O5", "film": "PtCoO2", "fit": 1}, "method": "One abrupt interface between two stoichiometric slabs in vacuum, at 0 K, with the film strained to the substrate. Indices are on the axes of each space group's standard setting. Each crystal was relaxed beforehand in r²SCAN+rVV10 in VASP. The learned potential PET-MAD ranked its faces and endings, and with D3 chose the arrangement, and but for magnetic metals and some other magnets set the film's thinning and inner displacements and each slab's far face, which DFT holds as they are. r²SCAN+rVV10 in our DFT code (PAW, 480 eV, dipole correction) relaxed up to 6 Å on each side of the interface, and the same atoms of each slab alone, for up to three pairs of endings. The values are those of the pair with the highest work of separation less the cost of its two cuts, which is the potential's less what the bare slabs gain in DFT. Band edges are those of the unstrained bulk crystals in HSE06, plus any spin–orbit shift from r²SCAN in VASP, lined up by the atoms' potentials in each slab's middle, and followed to the interface along any field there.", "check_against_measurements": {"summary": "The barriers were compared with published measurements on 249 pairs, whatever face was measured and with a pair's two barriers related by its measured gap, and were 0.45 eV off for electrons and 0.53 for holes (root mean square), with the largest misses on wide gaps. Their differences between two substrates under one metal beat predicting none, though for electrons only narrowly without the gaps of over 5 eV, but those between two metals on one substrate didn't: they were 0.44 eV off against 0.38, though 70% of those measured at 0.2 eV or more had the right sign. The works were compared with those of 62 pairs, mostly from liquid drops on ceramics or glass and then raised by 28% (the median by which the solid metals' calculated surface energies exceed their liquids' measured surface tensions), and were 0.76 J/m² too high on average, most of all on nitrides, SiC and diamond, and their differences were worse than predicting none (1.04 against 0.54 J/m²). The dipole is unchecked. Where two metals' barriers were calculated to differ by 0.65 eV or more, the measured difference was typically a third of that, so a ranking of metals is the calculation's, and may not hold in real contacts. The 25 electron barriers that were calculated at 0.6 eV or less, with 1.5 eV or more for holes, were 0.5 eV too low on average. About a fifth of the library was added after this comparison: most of its magnets, ordered alloys and semimetals, every crystal of over 24 atoms, and those with Pr, Nd or a noble gas. Eleven electron barriers with those metals, seven of them Cr's, were then 0.77 eV off, or 0.43 without Cr on BN, which was 2.2 eV too low. Three more were stopped unfinished.", "properties": {"electron barrier": {"bar": "missed, with an error in a change of substrate of 0.63 eV, against a bar of 0.40 and 1.31 for predicting no change", "least_change_taken_as_resolved": "0.65 eV"}, "hole barrier": {"bar": "missed, with an error in a change of substrate of 0.80 eV, against a bar of 0.40 and 1.71 for predicting no change", "least_change_taken_as_resolved": "0.8 eV"}}, "failed": {"a barrier's change between two metals on one substrate": "an error of 0.44 eV, against a bar of 0.40 and 0.38 for predicting no change", "work of separation": "an error in a change of 1.04 J/m², against a bar of 0.45 and 0.54 for predicting no change"}}, "known_limit": "Against measurements of liquid metals on crystals with a gap, this method's works of separation did worse than predicting no change. They are those of ideal, clean faces, and can be many times the measured ones, above all on diamond, SiC and nitrides.", "warnings": ["Nothing tests how far the two crystals would react in time, or whether this interface could be grown. Other faces, endings or oxygen contents can give very different values."], "caution": "Some of these results are doubtful; see the notes after them.", "substrate": {"formula": "Ba2Bi2O5", "space_group": "P2_1/c", "lattice_lengths_A": [7.339, 7.543, 6.07], "face": "(100)", "cells_in_the_ending": 1, "outer_planes_before_relaxing": "O, Bi₂ at 0.9 Å, O₄ at 2.2 Å, Ba₂ at 2.6 Å (the cut goes through a plane of O₂, and leaves it partly filled, with O)", "on_the_relaxed_bare_face": "each element's outermost atom lies at a depth of 0.0 Å for O, 0.4 Å for Bi and 2.2 Å for Ba", "hse06_gap_eV": 2.73, "r2scan_rvv10_gap_without_spin_orbit_coupling_eV": 2.18, "spin_orbit_coupling_included": true, "bare_ionisation_energy_eV": 5.42, "bare_electron_affinity_eV": 2.69}, "film": {"formula": "PtCoO2", "space_group": "R-3m", "lattice_lengths_A": [2.815, 2.815, 17.819], "face": "(0001)", "cells_in_the_ending": 1, "outer_planes_before_relaxing": "Pt, O at 2.0 Å, Co at 3.0 Å", "on_the_relaxed_bare_face": "each element's outermost atom lies at a depth of 0.0 Å for Pt, 2.1 Å for O and 3.1 Å for Co", "note": "The lattice lengths are the unstrained crystal's, and the bare levels the strained film's.", "bare_work_function_eV": 5.48}, "fit": "14 cells of PtCoO₂(0001) on 2 of Ba₂Bi₂O₅(100), with [01-10] along [01-1], in 91.6 Å² and 220 atoms; the film is strained by +0.1% and −4.8% in the plane and +1.1% along its normal", "values": {"electron_barrier_eV": 1.37, "hole_barrier_eV": 1.36, "work_of_separation_J_per_m2": 2.17, "shortest_distance_across_A": 1.95, "interface_dipole_eV": 1.41}, "standard_errors": {}, "definitions": {"electron_barrier_eV": "The substrate's conduction edge less the Fermi level.", "hole_barrier_eV": "The Fermi level less the substrate's valence edge.", "work_of_separation_J_per_m2": "The energy to part the interface into two relaxed slabs, with the film still strained.", "shortest_distance_across_A": "The shortest distance between an atom of the substrate and one of the film.", "interface_dipole_eV": "How far joining raises the film's levels against the substrate's, from where a common vacuum level puts them."}, "search": ["the learned potential PET-MAD, with D3's dispersion, relaxed 64 placings of 2 pairs of endings, and has a work of separation of 1.91 J/m² for this one", "Ba₂Bi₂O₅ ends, before relaxing and in one cell of its face, in O, Bi₂ at 0.9 Å, O₄ at 2.2 Å, Ba₂ at 2.6 Å (the cut goes through a plane of O₂, and leaves it partly filled, with O)", "PtCoO₂ ends, before relaxing and in one cell of its face, in Pt, O at 2.0 Å, Co at 3.0 Å"], "other_endings": ["in the same DFT with PtCoO₂ ending in O, Co at 1.0 Å, O at 1.9 Å, which ranks 1.45 J/m² behind: electron barrier 2.12 eV, hole barrier 0.61 eV, dipole +3.12 eV and work of separation 0.79 J/m², with a bare work function of 7.93 eV for PtCoO₂ and O–O nearest across (its joined cell's furthest atom, of O, moved 1.00 Å)"], "bonding": "shortest distance across 1.95 Å (Pt–O, the film's atom first); contacts within 1.17 times their covalent radii and 0.7 Å of both atoms' shortest: Pt–O 2.2 per nm² at 1.95–1.97 Å, Pt–Bi 8.7 per nm² at 2.59–3.28 Å, Pt–Ba 2.2 per nm² at 3.56–3.61 Å", "structure": {"cell_A": [[6.07, 7.543, 0.0], [-6.07, 7.543, 0.0], [0.0, 0.0, 46.08]], "symbols": "O Bi Bi O O O O Ba Ba Ba Ba O O O O Bi Bi O O Bi Bi O O O O Ba Ba Ba Ba O O O O Bi Bi O O Bi Bi O O O O Ba Ba Ba Ba O O O O Bi Bi O O Bi Bi O O O O Ba Ba Ba Ba O O O O Bi Bi O O Bi Bi O O O O Ba Ba Ba Ba O O O O Bi Bi O O Bi Bi O O O O Ba Ba Ba Ba O O O O Bi Bi O O Co O Pt O Co O Pt O Co O Pt O Co O Pt O Co O Pt O Co O Pt O Co O Pt O Co O Pt O Co O Pt O Co O Pt O Co O Pt O Co O Pt O Co O Pt O Co O Pt O Co O Pt O Co O Pt O Co O Pt O Co O Pt O Co O Pt O Co O Pt O Co O Pt O Co O Pt O Co O Pt O Co O Pt O Co O Pt O Co O Pt O Co O Pt O Co O Pt", "substrate_atoms": 108, "positions_from_the_learned_potential_A": [[-4.27, 7.07, 6.7], [0.98, 4.94, 7.25], [3.83, 6.72, 7.1], [-2.18, 8.21, 8.52], [0.86, 3.2, 8.53], [2.83, 5.27, 8.36], [-0.32, 13.37, 8.61], [-4.97, 8.24, 8.89], [-1.82, 10.71, 9.02], [4.25, 6.97, 10.84], [1.2, 4.37, 10.87], [-3.36, 9.58, 11.29], [-0.34, 9.33, 11.25], [1.42, 6.91, 11.24], [-1.67, 11.99, 11.3], [-1.52, 10.39, 12.61], [-4.56, 8.47, 12.61], [-2.7, 7.54, 13.52], [0.33, 3.77, 13.52], [2.19, 4.69, 14.44], [5.22, 6.62, 14.44], [-0.73, 8.21, 15.76], [2.3, 3.11, 15.76], [4.02, 5.54, 15.78], [0.98, 5.77, 15.78], [-3.57, 8.12, 16.17], [-0.54, 10.73, 16.17], [5.59, 6.96, 18.09], [2.56, 4.35, 18.09], [-2.0, 9.54, 18.48], [1.03, 1.77, 18.48], [2.75, 6.88, 18.5], [-0.29, 11.98, 18.5], [-0.17, 10.39, 19.82], [-3.2, 8.47, 19.82], [-1.35, 7.54, 20.74], [1.68, 3.77, 20.74], [3.54, 4.69, 21.65], [0.5, 6.62, 21.65], [-5.44, 8.18, 23.03], [-2.4, 10.65, 22.97], [-0.72, 13.09, 22.97], [2.32, 5.76, 22.99], [-2.25, 8.11, 23.31], [0.79, 3.2, 23.34], [0.74, 7.01, 25.43], [-2.22, 12.05, 25.27], [-0.64, 9.37, 25.6], [-3.79, 9.44, 25.76], [4.16, 7.0, 25.71], [1.05, 4.53, 25.64], [0.81, 3.07, 27.05], [-2.18, 8.69, 26.9], [-1.64, 10.96, 27.47], [1.8, 7.07, 6.7], [0.98, 12.48, 7.25], [-2.24, 6.72, 7.1], [3.89, 8.21, 8.52], [0.86, 10.75, 8.53], [-3.24, 5.27, 8.36], [-0.32, 5.82, 8.61], [1.1, 8.24, 8.89], [-1.82, 3.17, 9.02], [-1.82, 6.97, 10.84], [1.2, 11.91, 10.87], [2.71, 9.58, 11.29], [-0.34, 1.79, 11.25], [-4.65, 6.91, 11.24], [-1.67, 4.45, 11.3], [-1.52, 2.85, 12.61], [1.51, 8.47, 12.61], [3.37, 7.54, 13.52], [0.33, 11.31, 13.52], [2.19, 12.24, 14.44], [-0.85, 6.62, 14.44], [5.34, 8.21, 15.76], [2.3, 10.65, 15.76], [-2.05, 5.54, 15.78], [0.98, 13.32, 15.78], [2.5, 8.12, 16.17], [-0.54, 3.19, 16.17], [-0.48, 6.96, 18.09], [2.56, 11.9, 18.09], [4.07, 9.54, 18.48], [1.03, 9.31, 18.48], [-3.32, 6.88, 18.5], [-0.29, 4.44, 18.5], [-0.17, 2.85, 19.82], [2.87, 8.47, 19.82], [4.72, 7.54, 20.74], [1.68, 11.31, 20.74], [-2.53, 4.69, 21.65], [0.5, 14.16, 21.65], [0.66, 8.19, 22.98], [-2.38, 3.13, 23.0], [-0.72, 5.57, 23.0], [-3.75, 5.75, 22.98], [3.78, 8.12, 23.33], [0.78, 10.73, 23.32], [-5.27, 7.04, 25.48], [-2.28, 4.47, 25.35], [-0.68, 2.1, 25.81], [2.23, 9.19, 25.67], [-2.19, 6.96, 25.72], [0.92, 12.0, 25.63], [0.82, 10.49, 26.99], [3.82, 8.61, 27.0], [3.09, 10.77, 27.52], [-3.61, 4.53, 39.38], [-2.6, 5.77, 38.48], [-1.58, 7.0, 37.45], [-1.58, 7.01, 35.48], [-1.58, 7.02, 33.48], [-3.6, 4.47, 32.49], [-2.59, 5.71, 31.52], [-2.61, 5.77, 29.36], [-3.18, 7.23, 39.38], [-2.16, 8.47, 38.48], [-1.15, 9.7, 37.45], [-1.15, 9.7, 35.48], [-1.14, 9.71, 33.47], [-3.18, 7.16, 32.49], [-2.15, 8.39, 31.49], [-2.18, 8.39, 29.46], [-0.58, 8.3, 39.38], [0.44, 9.54, 38.48], [1.46, 10.77, 37.45], [1.45, 10.78, 35.48], [1.45, 10.78, 33.47], [-0.56, 8.23, 32.49], [0.45, 9.46, 31.5], [0.5, 9.52, 29.45], [-0.14, 11.0, 39.38], [0.87, 12.24, 38.48], [-4.18, 5.92, 37.45], [-4.18, 5.93, 35.48], [-4.18, 5.94, 33.48], [-0.13, 10.94, 32.48], [0.89, 12.18, 31.53], [0.89, 12.25, 29.37], [0.29, 13.69, 39.38], [-4.76, 7.39, 38.48], [-3.75, 8.62, 37.45], [-3.75, 8.62, 35.48], [-3.74, 8.64, 33.48], [0.3, 13.64, 32.48], [-4.75, 7.32, 31.54], [-4.81, 7.31, 29.01], [0.72, 1.3, 39.38], [1.74, 2.54, 38.48], [2.76, 3.77, 37.45], [2.75, 3.78, 35.48], [2.76, 3.78, 33.47], [0.74, 1.23, 32.49], [1.76, 2.46, 31.51], [1.69, 2.46, 29.45], [-2.74, 9.92, 39.38], [-1.73, 11.16, 38.48], [-0.71, 12.39, 37.45], [-0.72, 12.4, 35.48], [-0.72, 12.39, 33.48], [-2.72, 9.86, 32.48], [-1.72, 11.11, 31.46], [-1.72, 11.12, 29.42], [3.76, 5.07, 39.38], [4.77, 6.31, 38.48], [5.79, 7.54, 37.45], [5.79, 7.55, 35.48], [5.78, 7.56, 33.48], [3.77, 5.02, 32.47], [4.78, 6.25, 31.52], [4.8, 6.25, 29.28], [4.19, 7.76, 39.38], [-0.86, 1.46, 38.48], [0.16, 2.69, 37.45], [0.15, 2.7, 35.48], [0.16, 2.71, 33.48], [4.2, 7.71, 32.47], [-0.83, 1.4, 31.5], [-0.9, 1.36, 29.37], [-1.44, 2.91, 39.38], [-0.43, 4.16, 38.48], [0.59, 5.38, 37.45], [0.59, 5.39, 35.48], [0.59, 5.39, 33.48], [-1.42, 2.86, 32.48], [-0.42, 4.11, 31.51], [-0.41, 4.16, 29.3], [-1.01, 5.61, 39.38], [0.01, 6.85, 38.48], [1.02, 8.08, 37.45], [1.02, 8.09, 35.48], [1.02, 8.09, 33.48], [-1.0, 5.56, 32.48], [0.01, 6.78, 31.53], [0.03, 6.82, 29.14], [1.16, 3.99, 39.38], [2.17, 5.23, 38.48], [3.19, 6.46, 37.45], [3.19, 6.47, 35.48], [3.19, 6.48, 33.48], [1.17, 3.94, 32.48], [2.18, 5.17, 31.51], [2.16, 5.21, 29.29], [1.59, 6.69, 39.38], [2.61, 7.93, 38.48], [3.62, 9.16, 37.45], [3.62, 9.16, 35.48], [3.62, 9.17, 33.47], [1.59, 6.62, 32.47], [2.6, 7.85, 31.49], [2.61, 7.85, 29.32], [2.02, 9.38, 39.38], [3.04, 10.62, 38.48], [-2.01, 4.31, 37.45], [-2.02, 4.31, 35.48], [-2.02, 4.32, 33.48], [2.04, 9.32, 32.48], [3.07, 10.56, 31.49], [3.1, 10.67, 29.48]], "relaxed_positions_A": [[-4.27, 7.07, 6.7], [0.98, 4.94, 7.25], [3.83, 6.72, 7.1], [-2.18, 8.21, 8.52], [0.86, 3.2, 8.53], [2.83, 5.27, 8.36], [-0.32, 13.37, 8.61], [-4.97, 8.24, 8.89], [-1.82, 10.71, 9.02], [4.25, 6.97, 10.84], [1.2, 4.37, 10.87], [-3.36, 9.58, 11.29], [-0.34, 9.33, 11.25], [1.42, 6.91, 11.24], [-1.67, 11.99, 11.3], [-1.52, 10.39, 12.61], [-4.56, 8.47, 12.61], [-2.7, 7.54, 13.52], [0.33, 3.77, 13.52], [2.19, 4.69, 14.44], [5.22, 6.62, 14.44], [-0.73, 8.21, 15.76], [2.3, 3.11, 15.76], [4.02, 5.54, 15.78], [0.98, 5.77, 15.78], [-3.57, 8.12, 16.17], [-0.54, 10.73, 16.17], [5.59, 6.96, 18.09], [2.56, 4.35, 18.09], [-2.0, 9.54, 18.48], [1.03, 1.77, 18.48], [2.75, 6.88, 18.5], [-0.29, 11.98, 18.5], [-0.17, 10.39, 19.82], [-3.2, 8.47, 19.82], [-1.35, 7.54, 20.74], [1.68, 3.77, 20.74], [3.54, 4.69, 21.65], [0.5, 6.62, 21.65], [-5.44, 8.18, 23.02], [-2.41, 10.66, 22.97], [-0.72, 13.09, 22.96], [2.33, 5.77, 22.98], [-2.26, 8.13, 23.3], [0.79, 3.21, 23.36], [0.72, 7.03, 25.41], [-2.2, 12.07, 25.25], [-0.66, 9.44, 25.6], [-3.79, 9.45, 25.76], [4.19, 7.04, 25.7], [1.1, 4.52, 25.64], [0.78, 3.09, 27.06], [-2.17, 8.75, 26.89], [-1.75, 11.01, 27.49], [1.8, 7.07, 6.7], [0.98, 12.48, 7.25], [-2.24, 6.72, 7.1], [3.89, 8.21, 8.52], [0.86, 10.75, 8.53], [-3.24, 5.27, 8.36], [-0.32, 5.82, 8.61], [1.1, 8.24, 8.89], [-1.82, 3.17, 9.02], [-1.82, 6.97, 10.84], [1.2, 11.91, 10.87], [2.71, 9.58, 11.29], [-0.34, 1.79, 11.25], [-4.65, 6.91, 11.24], [-1.67, 4.45, 11.3], [-1.52, 2.85, 12.61], [1.51, 8.47, 12.61], [3.37, 7.54, 13.52], [0.33, 11.31, 13.52], [2.19, 12.24, 14.44], [-0.85, 6.62, 14.44], [5.34, 8.21, 15.76], [2.3, 10.65, 15.76], [-2.05, 5.54, 15.78], [0.98, 13.32, 15.78], [2.5, 8.12, 16.17], [-0.54, 3.19, 16.17], [-0.48, 6.96, 18.09], [2.56, 11.9, 18.09], [4.07, 9.54, 18.48], [1.03, 9.31, 18.48], [-3.32, 6.88, 18.5], [-0.29, 4.44, 18.5], [-0.17, 2.85, 19.82], [2.87, 8.47, 19.82], [4.72, 7.54, 20.74], [1.68, 11.31, 20.74], [-2.53, 4.69, 21.65], [0.5, 14.16, 21.65], [0.65, 8.19, 22.97], [-2.39, 3.13, 22.99], [-0.72, 5.57, 23.0], [-3.74, 5.76, 22.98], [3.8, 8.13, 23.34], [0.78, 10.71, 23.32], [-5.24, 7.05, 25.48], [-2.27, 4.49, 25.31], [-0.68, 2.16, 25.79], [2.24, 9.23, 25.64], [-2.18, 7.03, 25.7], [0.97, 12.0, 25.56], [0.85, 10.58, 27.02], [3.81, 8.63, 27.0], [3.12, 10.8, 27.52], [-3.59, 4.51, 39.41], [-2.57, 5.75, 38.51], [-1.55, 6.98, 37.48], [-1.56, 6.98, 35.51], [-1.56, 6.99, 33.5], [-3.59, 4.45, 32.5], [-2.56, 5.69, 31.51], [-2.57, 5.76, 29.44], [-3.15, 7.2, 39.41], [-2.14, 8.44, 38.51], [-1.12, 9.67, 37.48], [-1.12, 9.68, 35.51], [-1.12, 9.69, 33.5], [-3.16, 7.14, 32.5], [-2.13, 8.36, 31.5], [-2.12, 8.39, 29.45], [-0.55, 8.28, 39.41], [0.46, 9.52, 38.51], [1.48, 10.75, 37.48], [1.48, 10.76, 35.51], [1.48, 10.76, 33.5], [-0.54, 8.2, 32.5], [0.47, 9.45, 31.51], [0.5, 9.46, 29.43], [-0.12, 10.97, 39.41], [0.9, 12.21, 38.51], [-4.16, 5.9, 37.48], [-4.16, 5.91, 35.51], [-4.16, 5.91, 33.5], [-0.1, 10.92, 32.5], [0.91, 12.16, 31.54], [0.89, 12.18, 29.31], [0.32, 13.67, 39.41], [-4.74, 7.36, 38.51], [-3.72, 8.59, 37.48], [-3.73, 8.6, 35.51], [-3.72, 8.6, 33.5], [0.33, 13.62, 32.51], [-4.73, 7.3, 31.54], [-4.74, 7.27, 29.0], [0.75, 1.27, 39.41], [1.76, 2.51, 38.51], [2.78, 3.74, 37.48], [2.78, 3.75, 35.51], [2.78, 3.75, 33.5], [0.76, 1.21, 32.51], [1.78, 2.44, 31.52], [1.74, 2.43, 29.42], [-2.72, 9.89, 39.41], [-1.7, 11.13, 38.51], [-0.69, 12.36, 37.48], [-0.69, 12.37, 35.51], [-0.7, 12.37, 33.5], [-2.7, 9.84, 32.5], [-1.69, 11.08, 31.49], [-1.74, 11.09, 29.44], [3.78, 5.05, 39.41], [4.8, 6.29, 38.51], [5.82, 7.52, 37.48], [5.81, 7.52, 35.51], [5.8, 7.54, 33.5], [3.79, 4.99, 32.49], [4.8, 6.22, 31.52], [4.9, 6.25, 29.41], [4.22, 7.74, 39.41], [-0.84, 1.44, 38.51], [0.18, 2.67, 37.48], [0.18, 2.67, 35.51], [0.17, 2.68, 33.5], [4.22, 7.69, 32.49], [-0.81, 1.37, 31.51], [-0.85, 1.37, 29.33], [-1.42, 2.89, 39.41], [-0.4, 4.13, 38.51], [0.61, 5.36, 37.48], [0.61, 5.37, 35.51], [0.61, 5.37, 33.5], [-1.4, 2.84, 32.5], [-0.39, 4.08, 31.52], [-0.36, 4.13, 29.32], [-0.99, 5.58, 39.41], [0.03, 6.82, 38.51], [1.05, 8.05, 37.48], [1.04, 8.06, 35.51], [1.04, 8.06, 33.5], [-0.96, 5.54, 32.5], [0.04, 6.76, 31.54], [0.06, 6.79, 28.95], [1.18, 3.97, 39.41], [2.2, 5.21, 38.51], [3.22, 6.44, 37.48], [3.21, 6.45, 35.51], [3.21, 6.45, 33.5], [1.19, 3.9, 32.5], [2.21, 5.14, 31.52], [2.15, 5.24, 29.4], [1.62, 6.66, 39.41], [2.63, 7.9, 38.51], [3.65, 9.13, 37.48], [3.65, 9.14, 35.51], [3.64, 9.15, 33.5], [1.61, 6.6, 32.49], [2.63, 7.82, 31.5], [2.65, 7.86, 29.31], [2.05, 9.36, 39.41], [3.07, 10.6, 38.51], [-1.99, 4.28, 37.48], [-1.99, 4.29, 35.51], [-2.0, 4.29, 33.5], [2.06, 9.29, 32.49], [3.08, 10.54, 31.5], [3.11, 10.66, 29.49]], "largest_force_eV_per_A": 0.058}, "notes_on_the_results": {"warnings": ["Ba₂Bi₂O₅'s bare levels, and so the dipole, are those of its partly filled plane, and may be far from a real surface's. So may the line-up, where the crystals hardly bond.", "The joined cell has rearranged, moving an atom of O in Ba₂Bi₂O₅ by 1.4 Å, and another search could end elsewhere."]}, "run_times": ["structure search with the learned potential PET-MAD and D3 (220 atoms): 571 s on 16 vCPUs (AMD EPYC).", "r²SCAN+rVV10 potentials and edges of a bulk crystal in our DFT code (18 atoms): 12 s on 16 vCPUs (Intel Xeon).", "HSE06 band edges of a bulk crystal in our DFT code (18 atoms): 12 s on 60 vCPUs (AMD EPYC).", "r²SCAN+rVV10 relaxation of a slab in our DFT code, 5 runs (108 to 220 atoms): 78 to 1,991 s each on 16 vCPUs (AMD EPYC).", "r²SCAN+rVV10 single point of a slab in our DFT code, 2 runs (220 atoms): 412 to 595 s each on 60 vCPUs (AMD EPYC, Intel Xeon).", "r²SCAN+rVV10 single point of a slab in our DFT code, 3 runs (108 to 112 atoms): 142 to 447 s each on 16 vCPUs (AMD EPYC)."]}